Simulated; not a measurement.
{"material": "Fm-3m ScSb(100) on P6₃/mmc InSe(0001)", "family": "metals on semiconductors and insulators", "design": {"substrate": "InSe", "film": "ScSb", "fit": 1}, "method": "One abrupt interface between two stoichiometric slabs in vacuum, at 0 K, with the film strained to the substrate. Indices are on the axes of each space group's standard setting. Each crystal was relaxed beforehand in r²SCAN+rVV10 in VASP. The learned potential PET-MAD ranked its faces and endings, and with D3 chose the arrangement, and but for magnetic metals and some other magnets set the film's thinning and inner displacements and each slab's far face, which DFT holds as they are. r²SCAN+rVV10 in our DFT code (PAW, 480 eV, dipole correction) relaxed up to 6 Å on each side of the interface, and the same atoms of each slab alone, for up to three pairs of endings. The values are those of the pair with the highest work of separation less the cost of its two cuts, which is the potential's less what the bare slabs gain in DFT. Band edges are those of the unstrained bulk crystals in HSE06, plus any spin–orbit shift from r²SCAN in VASP, lined up by the atoms' potentials in each slab's middle, and followed to the interface along any field there.", "check_against_measurements": {"summary": "The barriers were compared with published measurements on 249 pairs, whatever face was measured and with a pair's two barriers related by its measured gap, and were 0.45 eV off for electrons and 0.53 for holes (root mean square), with the largest misses on wide gaps. Their differences between two substrates under one metal beat predicting none, though for electrons only narrowly without the gaps of over 5 eV, but those between two metals on one substrate didn't: they were 0.44 eV off against 0.38, though 70% of those measured at 0.2 eV or more had the right sign. The works were compared with those of 62 pairs, mostly from liquid drops on ceramics or glass and then raised by 28% (the median by which the solid metals' calculated surface energies exceed their liquids' measured surface tensions), and were 0.76 J/m² too high on average, most of all on nitrides, SiC and diamond, and their differences were worse than predicting none (1.04 against 0.54 J/m²). The dipole is unchecked. Where two metals' barriers were calculated to differ by 0.65 eV or more, the measured difference was typically a third of that, so a ranking of metals is the calculation's, and may not hold in real contacts. The 25 electron barriers that were calculated at 0.6 eV or less, with 1.5 eV or more for holes, were 0.5 eV too low on average. About a fifth of the library was added after this comparison: most of its magnets, ordered alloys and semimetals, every crystal of over 24 atoms, and those with Pr, Nd or a noble gas. Eleven electron barriers with those metals, seven of them Cr's, were then 0.77 eV off, or 0.43 without Cr on BN, which was 2.2 eV too low. Three more were stopped unfinished.", "properties": {"electron barrier": {"bar": "missed, with an error in a change of substrate of 0.63 eV, against a bar of 0.40 and 1.31 for predicting no change", "least_change_taken_as_resolved": "0.65 eV"}, "hole barrier": {"bar": "missed, with an error in a change of substrate of 0.80 eV, against a bar of 0.40 and 1.71 for predicting no change", "least_change_taken_as_resolved": "0.8 eV"}}, "failed": {"a barrier's change between two metals on one substrate": "an error of 0.44 eV, against a bar of 0.40 and 0.38 for predicting no change", "work of separation": "an error in a change of 1.04 J/m², against a bar of 0.45 and 0.54 for predicting no change"}}, "known_limit": "Against measurements of liquid metals on crystals with a gap, this method's works of separation did worse than predicting no change. They are those of ideal, clean faces, and can be many times the measured ones, above all on diamond, SiC and nitrides.", "warnings": ["Nothing tests how far the two crystals would react in time, or whether this interface could be grown. Other faces, endings or oxygen contents can give very different values."], "caution": "Some of these results are doubtful; see the notes after them.", "substrate": {"formula": "InSe", "space_group": "P6_3/mmc", "lattice_lengths_A": [4.026, 4.026, 16.911], "face": "(0001)", "cells_in_the_ending": 1, "outer_planes_before_relaxing": "Se, In at 1.3 Å", "on_the_relaxed_bare_face": "each element's outermost atom lies at a depth of 0.0 Å for Se and 1.3 Å for In", "hse06_gap_eV": 1.12, "r2scan_rvv10_gap_without_spin_orbit_coupling_eV": 0.81, "spin_orbit_coupling_included": true, "bare_ionisation_energy_eV": 5.69, "bare_electron_affinity_eV": 4.57}, "film": {"formula": "ScSb", "space_group": "Fm-3m", "lattice_lengths_A": [5.872, 5.872, 5.872], "face": "(100)", "cells_in_the_ending": 1, "outer_planes_before_relaxing": "ScSb, ScSb at 2.9 Å", "on_the_relaxed_bare_face": "each element's outermost atom lies at a depth of 0.0 Å for Sb and 0.3 Å for Sc", "note": "The lattice lengths are the unstrained crystal's, and the bare levels the strained film's.", "bare_work_function_eV": 4.29}, "fit": "5 cells of ScSb(100) on 6 of InSe(0001), with [011] along [11-20], in 84.2 Å² and 112 atoms; the film is strained by +0.8% and −3.0% in the plane and +0.7% along its normal", "values": {"electron_barrier_eV": -0.24, "hole_barrier_eV": 1.36, "work_of_separation_J_per_m2": 0.27, "shortest_distance_across_A": 3.53, "interface_dipole_eV": -0.04}, "standard_errors": {"electron_barrier_eV": 0.24, "hole_barrier_eV": 0.24, "interface_dipole_eV": 0.24}, "definitions": {"electron_barrier_eV": "The substrate's conduction edge less the Fermi level.", "hole_barrier_eV": "The Fermi level less the substrate's valence edge.", "work_of_separation_J_per_m2": "The energy to part the interface into two relaxed slabs, with the film still strained.", "shortest_distance_across_A": "The shortest distance between an atom of the substrate and one of the film.", "interface_dipole_eV": "How far joining raises the film's levels against the substrate's, from where a common vacuum level puts them.", "standard_errors": "Rough allowances for tied endings, a field in a slab, charge in r²SCAN's bands or a semimetal's gap on the k-mesh. They aren't statistical, and leave out the method's own error."}, "search": ["the learned potential PET-MAD, with D3's dispersion, relaxed 32 placings, and has a work of separation of 0.33 J/m² for this one", "InSe ends, before relaxing and in one cell of its face, in Se, In at 1.3 Å", "ScSb ends, before relaxing and in one cell of its face, in ScSb, ScSb at 2.9 Å"], "other_endings": [], "bonding": "shortest distance across 3.53 Å (Sc–Se, the film's atom first); contacts within 1.17 times their covalent radii and 0.7 Å of both atoms' shortest: none", "structure": {"cell_A": [[4.026, 0.0, 0.0], [0.0, 20.918, 0.0], [0.0, 0.0, 48.0]], "symbols": "Se In In Se Se In In Se Se In In Se Se In In Se Se In In Se Se In In Se Se In In Se Se In In Se Se In In Se Se In In Se Se In In Se Se In In Se Se In In Se Se In In Se Se In In Se Se In In Se Se In In Se Se In In Se Sc Sb Sc Sb Sc Sb Sc Sb Sc Sb Sc Sb Sc Sb Sc Sb Sc Sb Sc Sb Sc Sb Sc Sb Sc Sb Sc Sb Sc Sb Sc Sb Sc Sb Sc Sb Sc Sb Sc Sb", "substrate_atoms": 72, "positions_from_the_learned_potential_A": [[0.01, 2.33, 6.73], [2.02, 1.17, 8.0], [2.01, 1.16, 10.8], [0.0, 2.32, 12.07], [2.01, 1.16, 15.19], [0.0, 2.32, 16.46], [0.0, 2.32, 19.25], [2.01, 1.16, 20.52], [0.0, 2.32, 23.65], [2.01, 1.16, 24.88], [1.98, 1.21, 27.63], [3.98, 2.34, 28.91], [2.02, 5.82, 6.73], [0.01, 4.66, 8.0], [0.0, 4.65, 10.8], [2.01, 5.81, 12.07], [0.0, 4.65, 15.19], [2.01, 5.81, 16.46], [2.01, 5.81, 19.25], [0.0, 4.65, 20.52], [2.01, 5.81, 23.65], [0.0, 4.65, 24.87], [0.06, 4.62, 27.61], [2.09, 5.71, 28.93], [0.01, 9.3, 6.73], [2.02, 8.14, 8.0], [2.01, 8.13, 10.8], [0.0, 9.3, 12.07], [2.01, 8.13, 15.19], [0.0, 9.3, 16.46], [0.0, 9.3, 19.25], [2.01, 8.13, 20.52], [0.0, 9.3, 23.65], [2.0, 8.13, 24.91], [1.94, 8.06, 27.7], [3.93, 9.18, 29.04], [2.02, 12.79, 6.73], [0.01, 11.63, 8.0], [0.0, 11.62, 10.8], [2.01, 12.78, 12.07], [0.0, 11.62, 15.19], [2.01, 12.78, 16.46], [2.01, 12.78, 19.25], [0.0, 11.62, 20.52], [2.01, 12.78, 23.65], [0.01, 11.62, 24.94], [0.09, 11.55, 27.79], [2.14, 12.76, 29.1], [0.01, 16.28, 6.73], [2.02, 15.11, 8.0], [2.01, 15.11, 10.8], [0.0, 16.27, 12.07], [2.01, 15.11, 15.19], [0.0, 16.27, 16.46], [0.0, 16.27, 19.25], [2.01, 15.11, 20.52], [0.0, 16.27, 23.65], [2.0, 15.11, 24.94], [1.95, 15.12, 27.81], [3.92, 16.36, 29.08], [2.02, 19.76, 6.73], [0.01, 18.6, 8.0], [0.0, 18.59, 10.8], [2.01, 19.76, 12.07], [0.0, 18.59, 15.19], [2.01, 19.76, 16.46], [2.01, 19.76, 19.25], [0.0, 18.59, 20.52], [2.01, 19.76, 23.65], [0.0, 18.6, 24.91], [0.03, 18.65, 27.72], [2.07, 19.85, 28.97], [1.04, 14.71, 40.95], [3.05, 16.8, 41.27], [3.05, 16.8, 38.21], [1.04, 14.71, 38.11], [1.04, 14.71, 35.15], [3.05, 16.8, 35.24], [3.07, 16.78, 32.32], [1.04, 14.7, 32.18], [1.04, 10.53, 40.95], [3.05, 12.62, 41.27], [3.05, 12.62, 38.21], [1.04, 10.53, 38.11], [1.04, 10.54, 35.15], [3.05, 12.63, 35.24], [3.03, 12.63, 32.31], [1.05, 10.56, 32.17], [1.04, 6.35, 40.95], [3.05, 8.44, 41.27], [3.05, 8.43, 38.21], [1.04, 6.34, 38.11], [1.04, 6.36, 35.16], [3.05, 8.45, 35.25], [3.07, 8.47, 32.35], [1.02, 6.37, 32.19], [1.04, 2.16, 40.95], [3.05, 4.25, 41.27], [3.05, 4.25, 38.21], [1.04, 2.16, 38.11], [1.05, 2.16, 35.17], [3.05, 4.26, 35.27], [3.05, 4.27, 32.4], [1.07, 2.16, 32.2], [1.04, 18.9, 40.95], [3.05, 0.07, 41.27], [3.05, 0.07, 38.21], [1.04, 18.89, 38.11], [1.04, 18.88, 35.16], [3.05, 0.06, 35.27], [3.05, 0.05, 32.39], [1.02, 18.87, 32.19]], "relaxed_positions_A": [[0.01, 2.33, 6.73], [2.02, 1.17, 8.0], [2.01, 1.16, 10.8], [0.0, 2.32, 12.07], [2.01, 1.16, 15.19], [0.0, 2.32, 16.46], [0.0, 2.32, 19.25], [2.01, 1.16, 20.52], [0.0, 2.32, 23.65], [2.01, 1.17, 24.88], [1.99, 1.2, 27.63], [3.99, 2.34, 28.89], [2.02, 5.82, 6.73], [0.01, 4.66, 8.0], [0.0, 4.65, 10.8], [2.01, 5.81, 12.07], [0.0, 4.65, 15.19], [2.01, 5.81, 16.46], [2.01, 5.81, 19.25], [0.0, 4.65, 20.52], [2.01, 5.81, 23.65], [0.0, 4.65, 24.88], [0.04, 4.64, 27.62], [2.06, 5.74, 28.91], [0.01, 9.3, 6.73], [2.02, 8.14, 8.0], [2.01, 8.13, 10.8], [0.0, 9.3, 12.07], [2.01, 8.13, 15.19], [0.0, 9.3, 16.46], [0.0, 9.3, 19.25], [2.01, 8.13, 20.52], [0.0, 9.3, 23.65], [2.01, 8.13, 24.9], [1.97, 8.08, 27.68], [3.97, 9.21, 28.99], [2.02, 12.79, 6.73], [0.01, 11.63, 8.0], [0.0, 11.62, 10.8], [2.01, 12.78, 12.07], [0.0, 11.62, 15.19], [2.01, 12.78, 16.46], [2.01, 12.78, 19.25], [0.0, 11.62, 20.52], [2.01, 12.78, 23.65], [0.01, 11.62, 24.93], [0.04, 11.58, 27.76], [2.08, 12.77, 29.04], [0.01, 16.28, 6.73], [2.02, 15.11, 8.0], [2.01, 15.11, 10.8], [0.0, 16.27, 12.07], [2.01, 15.11, 15.19], [0.0, 16.27, 16.46], [0.0, 16.27, 19.25], [2.01, 15.11, 20.52], [0.0, 16.27, 23.65], [2.0, 15.11, 24.94], [1.98, 15.12, 27.77], [3.97, 16.33, 29.03], [2.02, 19.76, 6.73], [0.01, 18.6, 8.0], [0.0, 18.59, 10.8], [2.01, 19.76, 12.07], [0.0, 18.59, 15.19], [2.01, 19.76, 16.46], [2.01, 19.76, 19.25], [0.0, 18.59, 20.52], [2.01, 19.76, 23.65], [0.01, 18.6, 24.91], [0.03, 18.64, 27.7], [2.06, 19.83, 28.94], [1.04, 14.72, 41.03], [3.05, 16.81, 41.35], [3.05, 16.81, 38.29], [1.04, 14.71, 38.2], [1.04, 14.71, 35.24], [3.05, 16.8, 35.33], [3.06, 16.79, 32.44], [1.04, 14.71, 32.25], [1.04, 10.54, 41.03], [3.05, 12.63, 41.35], [3.05, 12.62, 38.29], [1.04, 10.53, 38.2], [1.04, 10.54, 35.24], [3.05, 12.63, 35.33], [3.04, 12.63, 32.44], [1.05, 10.55, 32.25], [1.04, 6.35, 41.03], [3.05, 8.44, 41.35], [3.05, 8.44, 38.29], [1.04, 6.35, 38.2], [1.04, 6.36, 35.25], [3.05, 8.45, 35.34], [3.06, 8.47, 32.46], [1.02, 6.37, 32.27], [1.04, 2.17, 41.03], [3.05, 4.26, 41.35], [3.05, 4.26, 38.29], [1.04, 2.16, 38.2], [1.04, 2.16, 35.26], [3.05, 4.26, 35.35], [3.05, 4.26, 32.5], [1.06, 2.16, 32.27], [1.04, 18.9, 41.03], [3.05, 0.07, 41.35], [3.05, 0.07, 38.29], [1.04, 18.9, 38.2], [1.04, 18.88, 35.25], [3.05, 0.06, 35.35], [3.05, 0.05, 32.49], [1.03, 18.87, 32.27]], "largest_force_eV_per_A": 0.016}, "notes_on_the_results": {"warnings": ["The Fermi level has reached r²SCAN's own conduction band, whose carriers hold it back, so the barriers are less sure. The edges are read just behind the relaxed atoms.", "A negative barrier's size isn't reliable, since the edges were corrected after the charge had settled, and the k-mesh misses the band's extremum. It means that there is little or no barrier, and that the other is about the gap."]}, "run_times": ["structure search with the learned potential PET-MAD and D3 (112 atoms): 177 s on 16 vCPUs (AMD EPYC).", "r²SCAN+rVV10 potentials and edges of a bulk crystal in our DFT code (8 atoms): 8 s on 16 vCPUs (Intel Xeon).", "HSE06 band edges of a bulk crystal in our DFT code (8 atoms): 14 s on 16 vCPUs (Intel Xeon).", "r²SCAN+rVV10 relaxation of a slab in our DFT code, 3 runs (40 to 112 atoms): 42 to 496 s each on 16 vCPUs (AMD EPYC, Intel Xeon).", "r²SCAN+rVV10 single point of a slab in our DFT code, 3 runs (40 to 112 atoms): 29 to 310 s each on 16 vCPUs (AMD EPYC)."]}